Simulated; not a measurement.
{"material": "P-4m2 AlGaAs₂(112) [zincblende (110)] on F-43m HoNiSb(110)", "family": "junctions of semiconductors and insulators", "design": {"substrate": "HoNiSb", "film": "AlGaAs2", "fit": 1}, "method": "One abrupt interface between two stoichiometric slabs in vacuum, at 0 K, with the film strained to the substrate. Indices are on the axes of each space group's standard setting. Each crystal was relaxed beforehand in r²SCAN+rVV10 in VASP. The learned potential PET-MAD ranked its faces and endings, and with D3 chose the arrangement, and but for magnetic metals and some other magnets set the film's thinning and inner displacements and each slab's far face, which DFT holds as they are. r²SCAN+rVV10 in our DFT code (PAW, 480 eV, dipole correction) relaxed up to 6 Å on each side of the interface, and the same atoms of each slab alone, for up to three pairs of endings. The values are those of the pair with the highest work of separation less the cost of its two cuts, which is the potential's less what the bare slabs gain in DFT. Band edges are those of the unstrained bulk crystals in HSE06, plus any spin–orbit shift from r²SCAN in VASP, lined up by the atoms' potentials in each slab's middle, and followed to the interface along any field there.", "check_against_measurements": {"summary": "The valence offsets were compared with published measurements on 103 pairs, whatever face was measured, and the conduction offsets on 40, many of them derived from measured gaps. They were 0.91 and 0.93 eV off (root mean square). Half of the valence offsets were within 0.38 eV, but 19 missed by over 1 eV, and the worst by 3.9 eV. Sorted afterwards, those with a face that is said to be made neutral by a partly filled plane, or with a warning of a field, did no better than predicting no change, and those with a gap of over 6 eV were about 1.2 eV off. The work and the dipole are unchecked. About a fifth of the library was added after this comparison: most of its magnets, ordered alloys and semimetals, every crystal of over 24 atoms, and those with Pr, Nd or a noble gas.", "properties": {"valence offset": {"bar": "missed, with a mean error in a change of 0.92 eV, against a bar of 0.35 and 1.76 for predicting no change", "least_change_taken_as_resolved": "0.95 eV"}, "conduction offset": {"bar": "missed, with a mean error in a change of 0.70 eV, against a bar of 0.35 and 1.42 for predicting no change", "least_change_taken_as_resolved": "0.95 eV"}}}, "known_limit": "Where our DFT code holds a lanthanide's 4f shell in the core, it uses pslibrary's PAW files with an added f projector. That projector was set by agreement with VASP, so a repeat in VASP isn't wholly independent.", "warnings": ["The 4f electrons of Ho are held in the core, as for a trivalent atom, by pslibrary's PAW files with an added f projector that was set by agreement with VASP.", "AlGaAs₂ is a small ordered cell, which stands for a crystal whose mixed atoms are usually disordered. Its gap and band edges may differ from a random one's by a few tenths of an eV.", "Nothing tests how far the two crystals would react in time, or whether this interface could be grown. Other faces, endings or oxygen contents can give very different values."], "caution": "Some of these results are doubtful; see the notes after them.", "substrate": {"formula": "HoNiSb", "space_group": "F-43m", "lattice_lengths_A": [6.273, 6.273, 6.273], "face": "(110)", "cells_in_the_ending": 1, "outer_planes_before_relaxing": "HoNiSb, HoNiSb at 2.2 Å", "on_the_relaxed_bare_face": "each element's outermost atom lies at a depth of 0.0 Å for Sb, 0.1 Å for Ho and 0.3 Å for Ni", "hse06_gap_eV": 0.41, "r2scan_rvv10_gap_without_spin_orbit_coupling_eV": 0.39, "spin_orbit_coupling_included": true, "bare_ionisation_energy_eV": 3.88, "bare_electron_affinity_eV": 3.46}, "film": {"formula": "AlGaAs2", "space_group": "P-4m2", "lattice_lengths_A": [3.996, 3.996, 5.672], "face": "(112)", "cells_in_the_ending": 1, "outer_planes_before_relaxing": "AlGaAs₂, AlGaAs₂ at 2.0 Å", "on_the_relaxed_bare_face": "each element's outermost atom lies at a depth of 0.0 Å for As, 0.7 Å for Al and 0.7 Å for Ga", "note": "The lattice lengths are the unstrained crystal's, and the bare levels the strained film's.", "hse06_gap_eV": 1.75, "r2scan_rvv10_gap_without_spin_orbit_coupling_eV": 1.46, "spin_orbit_coupling_included": true, "bare_ionisation_energy_eV": 5.32, "bare_electron_affinity_eV": 3.57}, "fit": "2 cells of AlGaAs₂(112) on 3 of HoNiSb(110), with [11-1] along [1-1-2], in 83.5 Å² and 178 atoms; the film is strained by −3.9% and −4.0% in the plane and +2.6% along its normal", "values": {"valence_offset_eV": -0.51, "conduction_offset_eV": 0.83, "work_of_separation_J_per_m2": 1.39, "shortest_distance_across_A": 2.37, "interface_dipole_eV": 0.94, "alignment": "straddling (type I), with the lower conduction edge in HoNiSb and the higher valence edge in HoNiSb"}, "standard_errors": {}, "definitions": {"valence_offset_eV": "The film's valence edge less the substrate's.", "conduction_offset_eV": "The film's conduction edge less the substrate's.", "work_of_separation_J_per_m2": "The energy to part the interface into two relaxed slabs, with the film still strained.", "shortest_distance_across_A": "The shortest distance between an atom of the substrate and one of the film.", "interface_dipole_eV": "How far joining raises the film's levels against the substrate's, from where a common vacuum level puts them."}, "search": ["the learned potential PET-MAD, with D3's dispersion, relaxed 32 placings, and has a work of separation of 1.39 J/m² for this one", "HoNiSb ends, before relaxing and in one cell of its face, in HoNiSb, HoNiSb at 2.2 Å", "AlGaAs₂ ends, before relaxing and in one cell of its face, in AlGaAs₂, AlGaAs₂ at 2.0 Å", "AlGaAs₂'s indices are on its ordered cell's axes, and its (112) is the (110) face of its parent zincblende", "the potential has no spin, and was given Y in place of Ho"], "other_endings": [], "bonding": "shortest distance across 2.37 Å (Al–Ni, the film's atom first); contacts within 1.17 times their covalent radii and 0.7 Å of both atoms' shortest: Al–Ni 1.2 per nm² at 2.37 Å, As–Ni 3.6 per nm² at 2.39–2.66 Å, Ga–Ni 1.2 per nm² at 2.42 Å, Ga–Sb 1.2 per nm² at 2.72 Å, Ga–Ho 2.4 per nm² at 2.80–3.36 Å, Al–Sb 1.2 per nm² at 2.82 Å, As–Ho 2.4 per nm² at 2.83–2.91 Å, As–Sb 1.2 per nm² at 2.84 Å, Al–Ho 1.2 per nm² at 3.03 Å", "structure": {"cell_A": [[4.436, 6.273, 0.0], [-8.871, 6.273, 0.0], [0.0, 0.0, 57.6]], "symbols": "Ho Ni Sb Ho Ni Sb Ho Ni Sb Ho Ni Sb Ho Ni Sb Ho Ni Sb Ho Ni Sb Ho Ni Sb Ho Ni Sb Ho Ni Sb Ho Ni Sb Ho Ni Sb Ho Ni Sb Ho Ni Sb Ho Ni Sb Ho Ni Sb Ho Ni Sb Ho Ni Sb Ho Ni Sb Ho Ni Sb Ho Ni Sb Ho Ni Sb Ho Ni Sb Ho Ni Sb Ho Ni Sb Ho Ni Sb Ho Ni Sb Ho Ni Sb Ho Ni Sb Ho Ni Sb As Ga Al As As Ga Al As As Ga Al As As Ga Al As As Ga Al As As Ga Al As As Ga Al As As Ga Al As As Ga Al As As Ga Al As As Ga Al As As Ga Al As As Ga Al As As Ga Al As As Ga Al As As Ga Al As As Ga Al As As Ga Al As As Ga Al As As Ga Al As As Ga Al As As Ga Al As", "substrate_atoms": 90, "positions_from_the_learned_potential_A": [[-2.22, 9.46, 7.21], [-4.44, 7.77, 7.4], [-2.22, 6.34, 7.15], [-4.44, 6.27, 9.47], [-2.22, 10.95, 9.47], [-4.44, 9.42, 9.45], [-2.22, 9.41, 11.71], [-4.44, 7.84, 11.71], [-2.22, 6.27, 11.71], [-4.44, 6.27, 13.93], [-6.65, 4.7, 13.93], [-4.44, 9.41, 13.93], [-2.22, 9.41, 16.14], [-4.44, 7.84, 16.14], [-2.22, 6.27, 16.14], [-4.44, 6.27, 18.36], [-2.22, 10.98, 18.36], [-4.44, 9.41, 18.36], [-2.22, 9.41, 20.58], [-4.44, 7.84, 20.58], [-2.22, 6.27, 20.58], [-4.41, 6.28, 22.81], [-2.22, 10.96, 22.82], [-4.4, 9.41, 22.83], [-2.22, 9.49, 25.2], [-4.39, 7.85, 25.05], [-2.18, 6.29, 25.1], [-4.51, 6.21, 27.28], [-2.27, 10.32, 28.32], [-4.55, 9.34, 27.29], [2.21, 3.19, 7.21], [-0.0, 1.5, 7.4], [-6.65, 6.34, 7.15], [-4.44, 12.54, 9.47], [2.22, 4.68, 9.47], [-0.0, 3.15, 9.45], [-6.65, 9.41, 11.71], [0.0, 1.57, 11.71], [-6.65, 6.27, 11.71], [0.0, 0.0, 13.93], [2.22, 4.7, 13.93], [0.0, 3.14, 13.93], [2.22, 3.14, 16.14], [0.0, 1.57, 16.14], [-6.65, 6.27, 16.14], [0.0, 0.0, 18.36], [2.22, 4.7, 18.36], [0.0, 3.14, 18.36], [2.22, 3.14, 20.58], [0.0, 1.57, 20.58], [-6.65, 6.27, 20.58], [4.42, 6.27, 22.81], [2.21, 4.71, 22.79], [0.0, 3.13, 22.78], [-6.65, 9.41, 24.98], [-0.02, 1.57, 25.05], [-6.64, 6.32, 24.97], [-4.41, 12.48, 27.22], [2.13, 4.65, 27.2], [-0.05, 3.24, 27.17], [-2.22, 3.19, 7.21], [-0.0, 7.77, 7.4], [2.22, 6.34, 7.15], [0.0, 6.27, 9.47], [-2.22, 4.68, 9.47], [-4.44, 3.15, 9.45], [-2.22, 3.14, 11.71], [0.0, 7.84, 11.71], [2.22, 6.27, 11.71], [0.0, 6.27, 13.93], [-2.22, 4.7, 13.93], [0.0, 9.41, 13.93], [-2.22, 3.14, 16.14], [0.0, 7.84, 16.14], [2.22, 6.27, 16.14], [0.0, 6.27, 18.36], [-2.22, 4.7, 18.36], [-4.44, 3.14, 18.36], [-2.22, 3.14, 20.58], [0.0, 7.84, 20.58], [2.22, 6.27, 20.58], [-0.0, 6.28, 22.82], [-2.22, 4.71, 22.78], [-0.04, 9.4, 22.84], [-2.21, 3.11, 24.94], [-0.02, 7.8, 25.11], [2.16, 6.25, 25.1], [-0.0, 6.36, 27.57], [-2.12, 4.73, 27.19], [-4.27, 3.15, 27.17], [-0.07, 1.97, 50.45], [-2.42, 5.96, 49.72], [-0.19, 9.11, 49.74], [2.16, 5.08, 50.44], [1.21, 8.1, 48.08], [-0.94, 2.56, 48.21], [1.3, 5.71, 48.23], [-0.98, 4.97, 48.07], [2.3, 4.98, 46.1], [0.14, 8.87, 46.04], [-2.06, 5.72, 46.04], [0.1, 1.85, 46.09], [-0.99, 4.95, 44.01], [1.27, 5.72, 44.02], [-0.94, 2.57, 44.01], [1.23, 8.1, 44.02], [0.12, 1.82, 41.96], [-2.05, 5.72, 41.96], [0.17, 8.85, 41.96], [2.34, 4.97, 41.96], [1.23, 8.1, 39.9], [-0.94, 2.59, 39.91], [1.28, 5.72, 39.91], [-0.98, 4.98, 39.91], [2.35, 4.97, 37.85], [0.17, 8.87, 37.86], [-2.04, 5.72, 37.85], [0.13, 1.85, 37.86], [-0.98, 4.98, 35.8], [1.29, 5.74, 35.8], [-0.93, 2.59, 35.8], [1.24, 8.13, 35.8], [0.11, 1.88, 33.7], [-1.95, 5.67, 33.69], [0.24, 8.86, 33.73], [2.23, 5.02, 33.69], [1.33, 8.13, 31.65], [-0.81, 2.59, 31.52], [1.28, 5.75, 31.53], [-1.03, 4.99, 31.47], [2.53, 5.26, 29.47], [-0.07, 8.87, 29.83], [-2.42, 5.49, 29.42], [0.47, 1.74, 29.5], [-4.51, 5.1, 50.45], [-6.85, 9.1, 49.72], [-4.63, 12.25, 49.74], [-2.28, 8.22, 50.44], [-3.22, 11.24, 48.08], [-5.38, 5.7, 48.21], [-3.14, 8.85, 48.23], [-5.42, 8.1, 48.07], [-2.13, 8.11, 46.1], [-4.3, 12.0, 46.04], [-6.49, 8.86, 46.04], [-4.33, 4.99, 46.09], [-5.43, 8.09, 44.01], [-3.17, 8.85, 44.02], [-5.38, 5.71, 44.01], [-3.21, 11.24, 44.02], [-4.32, 4.96, 41.96], [-6.49, 8.86, 41.96], [-4.26, 11.99, 41.96], [-2.1, 8.11, 41.96], [-3.2, 11.24, 39.9], [-5.38, 5.73, 39.91], [-3.15, 8.85, 39.91], [-5.42, 8.12, 39.91], [-2.09, 8.11, 37.85], [-4.26, 12.01, 37.86], [-6.47, 8.86, 37.85], [-4.31, 4.99, 37.86], [-5.41, 8.11, 35.8], [-3.15, 8.88, 35.8], [-5.36, 5.73, 35.8], [-3.19, 11.26, 35.8], [-4.23, 4.98, 33.8], [-6.49, 8.91, 33.76], [-4.4, 12.05, 33.87], [-2.0, 8.06, 33.79], [-3.21, 11.15, 32.04], [-5.48, 5.84, 31.95], [-3.09, 8.75, 31.78], [-5.42, 8.21, 31.71], [-2.32, 8.06, 29.57], [-3.73, 11.57, 29.78], [-6.23, 9.1, 29.52], [-4.91, 4.99, 29.81]], "relaxed_positions_A": [[-2.22, 9.46, 7.21], [-4.44, 7.77, 7.4], [-2.22, 6.34, 7.15], [-4.44, 6.27, 9.47], [-2.22, 10.95, 9.47], [-4.44, 9.42, 9.45], [-2.22, 9.41, 11.71], [-4.44, 7.84, 11.71], [-2.22, 6.27, 11.71], [-4.44, 6.27, 13.93], [-6.65, 4.7, 13.93], [-4.44, 9.41, 13.93], [-2.22, 9.41, 16.14], [-4.44, 7.84, 16.14], [-2.22, 6.27, 16.14], [-4.44, 6.27, 18.36], [-2.22, 10.98, 18.36], [-4.44, 9.41, 18.36], [-2.22, 9.41, 20.58], [-4.44, 7.84, 20.58], [-2.22, 6.27, 20.58], [-4.42, 6.29, 22.81], [-2.21, 10.97, 22.8], [-4.4, 9.42, 22.81], [-2.22, 9.49, 25.16], [-4.38, 7.87, 25.04], [-2.18, 6.29, 25.05], [-4.44, 6.22, 27.28], [-2.31, 10.35, 28.28], [-4.58, 9.35, 27.25], [2.21, 3.19, 7.21], [-0.0, 1.5, 7.4], [-6.65, 6.34, 7.15], [-4.44, 12.54, 9.47], [2.22, 4.68, 9.47], [-0.0, 3.15, 9.45], [-6.65, 9.41, 11.71], [0.0, 1.57, 11.71], [-6.65, 6.27, 11.71], [0.0, 0.0, 13.93], [2.22, 4.7, 13.93], [0.0, 3.14, 13.93], [2.22, 3.14, 16.14], [0.0, 1.57, 16.14], [-6.65, 6.27, 16.14], [0.0, 0.0, 18.36], [2.22, 4.7, 18.36], [0.0, 3.14, 18.36], [2.22, 3.14, 20.58], [0.0, 1.57, 20.58], [-6.65, 6.27, 20.58], [4.43, 6.28, 22.8], [2.22, 4.72, 22.78], [0.01, 3.14, 22.76], [-6.65, 9.42, 24.93], [-0.01, 1.59, 25.02], [-6.64, 6.33, 24.96], [-4.42, 12.49, 27.17], [2.11, 4.7, 27.1], [-0.04, 3.25, 27.08], [-2.22, 3.19, 7.21], [-0.0, 7.77, 7.4], [2.22, 6.34, 7.15], [0.0, 6.27, 9.47], [-2.22, 4.68, 9.47], [-4.44, 3.15, 9.45], [-2.22, 3.14, 11.71], [0.0, 7.84, 11.71], [2.22, 6.27, 11.71], [0.0, 6.27, 13.93], [-2.22, 4.7, 13.93], [0.0, 9.41, 13.93], [-2.22, 3.14, 16.14], [0.0, 7.84, 16.14], [2.22, 6.27, 16.14], [0.0, 6.27, 18.36], [-2.22, 4.7, 18.36], [-4.44, 3.14, 18.36], [-2.22, 3.14, 20.58], [0.0, 7.84, 20.58], [2.22, 6.27, 20.58], [-0.01, 6.28, 22.8], [-2.22, 4.72, 22.77], [-0.04, 9.41, 22.81], [-2.2, 3.12, 24.9], [-0.02, 7.83, 25.05], [2.16, 6.27, 25.04], [-0.03, 6.36, 27.46], [-2.14, 4.72, 27.13], [-4.26, 3.15, 27.1], [-0.08, 1.95, 50.43], [-2.42, 5.94, 49.7], [-0.2, 9.09, 49.73], [2.15, 5.06, 50.43], [1.21, 8.08, 48.07], [-0.95, 2.54, 48.2], [1.29, 5.69, 48.22], [-0.99, 4.95, 48.06], [2.3, 4.96, 46.08], [0.13, 8.85, 46.02], [-2.06, 5.7, 46.02], [0.1, 1.83, 46.07], [-1.0, 4.93, 44.0], [1.27, 5.7, 44.0], [-0.95, 2.55, 44.0], [1.22, 8.08, 44.0], [0.11, 1.8, 41.95], [-2.06, 5.7, 41.95], [0.17, 8.83, 41.95], [2.33, 4.95, 41.95], [1.23, 8.08, 39.89], [-0.94, 2.57, 39.9], [1.28, 5.7, 39.89], [-0.99, 4.96, 39.9], [2.34, 4.95, 37.84], [0.17, 8.85, 37.84], [-2.04, 5.7, 37.84], [0.12, 1.83, 37.84], [-0.98, 4.96, 35.78], [1.28, 5.72, 35.79], [-0.93, 2.57, 35.79], [1.24, 8.11, 35.79], [0.1, 1.86, 33.68], [-1.95, 5.65, 33.66], [0.24, 8.84, 33.7], [2.21, 5.0, 33.67], [1.32, 8.11, 31.61], [-0.81, 2.54, 31.49], [1.28, 5.72, 31.49], [-1.04, 4.95, 31.44], [2.5, 5.23, 29.4], [-0.06, 8.82, 29.74], [-2.39, 5.47, 29.37], [0.44, 1.73, 29.42], [-4.51, 5.08, 50.43], [-6.86, 9.08, 49.7], [-4.63, 12.23, 49.73], [-2.28, 8.2, 50.43], [-3.23, 11.22, 48.07], [-5.38, 5.68, 48.2], [-3.15, 8.83, 48.22], [-5.42, 8.08, 48.06], [-2.14, 8.09, 46.08], [-4.3, 11.98, 46.02], [-6.5, 8.84, 46.02], [-4.34, 4.97, 46.07], [-5.43, 8.07, 44.0], [-3.17, 8.83, 44.0], [-5.38, 5.69, 44.0], [-3.22, 11.22, 44.0], [-4.32, 4.94, 41.95], [-6.49, 8.84, 41.95], [-4.27, 11.97, 41.95], [-2.1, 8.09, 41.95], [-3.21, 11.22, 39.89], [-5.38, 5.71, 39.9], [-3.16, 8.83, 39.89], [-5.42, 8.1, 39.9], [-2.1, 8.09, 37.84], [-4.27, 11.99, 37.84], [-6.48, 8.84, 37.84], [-4.31, 4.97, 37.84], [-5.42, 8.09, 35.78], [-3.15, 8.86, 35.79], [-5.37, 5.71, 35.79], [-3.2, 11.24, 35.79], [-4.24, 4.96, 33.77], [-6.5, 8.89, 33.75], [-4.41, 12.02, 33.84], [-2.01, 8.04, 33.77], [-3.23, 11.11, 31.99], [-5.5, 5.8, 31.91], [-3.09, 8.7, 31.73], [-5.44, 8.18, 31.7], [-2.33, 8.0, 29.52], [-3.78, 11.59, 29.75], [-6.24, 9.08, 29.52], [-4.92, 4.95, 29.76]], "largest_force_eV_per_A": 0.027}, "notes_on_the_results": {"warnings": ["The joined cell has rearranged, moving an atom of Ni in HoNiSb by 1.2 Å, and another search could end elsewhere."]}, "run_times": ["structure search with the learned potential PET-MAD and D3 (178 atoms): 244 s on 16 vCPUs (Intel Xeon).", "r²SCAN+rVV10 potentials and edges of a bulk crystal in our DFT code, 2 runs (3 to 4 atoms): 6 to 7 s each on 16 vCPUs (AMD EPYC, Intel Xeon).", "HSE06 band edges of a bulk crystal in our DFT code (3 atoms): 23 s on 16 vCPUs (AMD EPYC).", "HSE06 band edges of a bulk crystal in our DFT code (4 atoms): 9 s on 16 vCPUs (AMD EPYC).", "r²SCAN+rVV10 relaxation of a slab in our DFT code, 3 runs (88 to 178 atoms): 60 to 788 s each on 16 vCPUs (AMD EPYC, Intel Xeon).", "r²SCAN+rVV10 single point of a slab in our DFT code, 3 runs (88 to 178 atoms): 81 to 537 s each on 16 vCPUs (Intel Xeon)."]}